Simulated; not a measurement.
{"formula": "Ca2Cu3As4", "space_group": "Ibam", "property": "plasma frequency and Fermi velocity", "method": {"name": "r²SCAN", "program": "The DFT code and BoltzTraP2 26.3.1", "known_error": "In our tests on 28 metals, its plasma frequencies missed the measured ones by 13% in the median and were mostly too high, most of all in the magnets Fe and FeSn, at 1.7 and 2.6 times the measured."}, "notes": ["BoltzTraP2 interpolated the bands from 6141 irreducible k-points. The sums over the Fermi surface are at 300 K, without spin–orbit coupling. The plasma frequency is Drude's, unscreened. All electrons are taken to have one mean free path λ, which isn't calculated. Correlations that make electrons heavier are left out."], "values": {"plasma_frequency_eV": 2.98, "rms_fermi_velocity_1e5_m_per_s": 5.41, "resistivity_times_mean_free_path_1e-16_ohm_m2": 31.2, "lowest_plasma_frequency_eV": 2.93, "highest_plasma_frequency_eV": 3.04, "resistivity_times_mean_free_path_along_best_axis_1e-16_ohm_m2": 29.2, "resistivity_times_mean_free_path_along_worst_axis_1e-16_ohm_m2": 32.4}, "structure": {"cell": {"a": 5.778, "b": 11.519, "c": 10.154}, "sites": [["Ca", "8j", 0.2509, 0.1259, 0], ["Cu", "4a", 0, 0, 0.25], ["Cu", "8g", 0, 0.244, 0.25], ["As", "16k", 0.2374, 0.3796, 0.1234]], "relaxed_in": "r²SCAN", "starting_structure": "a guess, made by putting other elements into another crystal's structure, and relaxing or resizing it with learned potentials"}, "ground_state": {"method": "r²SCAN", "program": "dft", "energy_above_hull_meV_per_atom": 0, "magnetic_order": "none"}, "notes_on_the_results": {"notes": ["The plasma frequency is 3.04 eV along c, 2.97 along a and 2.93 along b, with a root mean square of 2.98. On their own k-mesh, these sums have 0.22 states per eV and atom at the Fermi level.", "The resistivity times λ is 29.2 × 10⁻¹⁶ Ω m² along c, 32.1 along a and 32.4 along b, with a harmonic mean of 31.2."]}, "run_times": {"this_property": ["r²SCAN single point with band energies, 20 runs (18 atoms, 144 k-points): from 18 s (bands at 51 k-points) to 3.0 min (bands at 832 k-points) on 16 vCPUs, summing to 33 min.", "BoltzTraP2, band interpolation and Boltzmann transport, 5 runs (18 atoms, 5 bands): from 2 s (51 irreducible k-points) to 17 s (1,976 irreducible k-points) on 4 vCPUs (Intel Xeon), summing to 29 s.", "BoltzTraP2, band interpolation and Boltzmann transport (18 atoms, 5 bands, 6,141 irreducible k-points): 1.8 min on 32 vCPUs (AMD EPYC).", "Together these used 9.8 vCPU-hours."]}}